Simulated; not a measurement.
{"formula": "FeTaTe4", "space_group": "Pmn2_1", "property": "orbital make-up of the electronic states", "method": {"name": "r²SCAN+rVV10, with Löwdin's projections of the states", "program": "our DFT code", "known_error": "In our tests on 61 crystals, our DFT code and VASP agreed within 0.05 eV on a centre and 1 point on a share nine times in ten, but another choice of orbitals often changes a share by 10 to 60% of itself, and typically moves a centre by 0.1 eV, or by 0.3 for an early metal's d and 0.7 for a metal's p."}, "notes": ["Our DFT code projects the states on free atoms' orbitals, made orthogonal by Löwdin's method, and our own script averages over energy, so counts and shares are approximate.", "A shell's centre is the mean energy of the middle 80% of its filled states, over all its element's atoms, and its marks are the means around their 10% and 90% points. Its count includes its share of the bonds, so a formally empty shell has one too.", "Energies are from the Fermi level, and states are counted down to −12 eV, or −17 for Ta 5d, Te 5s and Te 5p. A shell may have gaps between its marks, so its centre is a mean and needn't be a level. Weight in a distant band can pull a mark far out, and the centre too.", "Densities of states are of both spins, and are converged to about 5%, except beside narrow peaks and in dips. Those at the Fermi level are averaged over about 0.1 eV, so beside a steep edge they take in its tail.", "The rest of the states lies in shells that aren't named, such as most elements' outer s, or in no orbital, as between the atoms. Most metals' empty p shells aren't projected on, so their neighbours' counts and shares take in part of that weight.", "These states are calculated without spin–orbit coupling, which would split Ta 5d and Te 5p.", "The remaining notes are on the crystal's structure and ground state.", "r²SCAN+rVV10 can give a metal moments that are too large, or that the real one lacks, and can choose the wrong order."], "caution": "The crystal's structure or ground state is in some doubt; see the notes after the results.", "structure": {"cell": {"a": 3.668, "b": 12.533, "c": 13.406}, "sites": [["Fe", "2a", 0, 0.0393, 0], ["Fe", "2a", 0, 0.2577, 0.4866], ["Ta", "2a", 0, 0.5557, 0.9996], ["Ta", "2a", 0, 0.7713, 0.4901], ["Te", "2a", 0, 0.0661, 0.3988], ["Te", "2a", 0, 0.1707, 0.8477], ["Te", "2a", 0, 0.3516, 0.1046], ["Te", "2a", 0, 0.3877, 0.642], ["Te", "2a", 0, 0.5673, 0.3873], ["Te", "2a", 0, 0.6973, 0.8512], ["Te", "2a", 0, 0.8477, 0.0873], ["Te", "2a", 0, 0.9158, 0.6359]], "relaxed_in": "r²SCAN+rVV10", "starting_structure": "a guess, made by putting other elements into another crystal's structure, and relaxing or resizing it with learned potentials"}, "values": {"filled_shells": {"Fe 3d": {"electrons_per_atom": 6.9, "centre_eV": -2.54, "lower_mark_eV": -4.4, "upper_mark_eV": -0.9}, "Ta 5d": {"electrons_per_atom": 4.1, "centre_eV": -2.85, "lower_mark_eV": null, "upper_mark_eV": -0.8}, "Te 5s": {"electrons_per_atom": 1.8, "centre_eV": -11.65, "lower_mark_eV": -12.9, "upper_mark_eV": -7.5}, "Te 5p": {"electrons_per_atom": 4.2, "centre_eV": -3.37, "lower_mark_eV": -5.7, "upper_mark_eV": -1.2}}, "states_at_the_fermi_level_per_eV_per_atom": 0.29, "mean_states_per_eV_per_atom_in_ranges_from_the_fermi_level": {"−1.5 to 0 eV": 0.58, "−0.3 to 0 eV": 0.22, "0 to 0.3 eV": 0.38, "0 to 1.5 eV": 0.65}, "shares_at_the_fermi_level_percent": {"Te 5p": 52, "Fe 3d": 22, "Ta 5d": 20, "Te 5s": 2, "the rest": 4}, "states_at_the_fermi_level_per_eV_per_atom_of_its_element": {"Fe 3d": 0.38, "Ta 5d": 0.35, "Te 5s": 0.008, "Te 5p": 0.23}}, "ground_state": {"method": "r²SCAN+rVV10", "program": "our DFT code", "energy_above_hull_meV_per_atom": 19, "magnetic_order": "antiferromagnetic", "kind_of_order_is_decided_in_this_method": false}, "notes_on_the_results": {"notes": ["Part of Ta 5d lies far down, among the s bands, which pull its lower mark down to −7.6 eV, so that isn't given as a value.", "Within 1.5 eV of the Fermi level the density of states, per eV and atom and averaged over about 0.1 eV, is highest (1.03) at +0.80 eV. Within 1.5 eV of the Fermi level it is lowest (0.20) at −0.15 eV.", "The remaining notes are on the crystal's structure and ground state.", "The magnetic order is undecided, since the lowest states are too close to rank with confidence."]}, "run_times": {"this_property": ["Our DFT code, r²SCAN+rVV10 single point with density of states (24 atoms, 90 k-points, 540-point k-mesh for the density of states, spin-polarised): 15 min on 16 vCPUs (AMD EPYC)."]}}